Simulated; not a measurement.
{"formula": "FeRu4Ga3", "space_group": "I4/mmm", "property": "magnetic ground state among collinear orders", "method": {"name": "r²SCAN", "program": "dft", "known_error": "On metals of V to Ni other than oxides and halides in our tests, it told rightly whether a magnet has a net moment or is an antiferromagnet in 82 of 96, made strong magnets' net moments 14% too large on average, and gave moments to 13 of 22 that have no magnetic order. Its competing phases and elements may have used any of our builds. Put on one zero, their energies agreed within 0.13 meV per atom in nine of ten, but about one magnetic run in fifty ended in another state."}, "notes": ["The moments are spins alone, and a site's is that within a sphere whose radius is about 0.4 of its atom's shortest bond.", "Plain r²SCAN's moments in the antiferromagnetic metals that we tested were about right where the measured ones are large, but 1 to 2 μB too high where those are about 2 μB or less. Plain r²SCAN also gives moments, small or large, to many metals that have no magnetic order."], "caution": "Some of these results are doubtful; see the notes after them.", "structure": {"cell": {"a": 4.218, "c": 11.968}, "sites": [["Fe", "2a", 0, 0, 0], ["Ru", "8g", 0, 0.5, 0.1239], ["Ga", "2b", 0, 0, 0.5], ["Ga", "4e", 0, 0, 0.2494]], "relaxed_in": "r²SCAN", "starting_structure": "a guess, made by putting other elements into another crystal's structure, and relaxing or resizing it with learned potentials"}, "values": {"magnetic_order": "antiferromagnetic", "kind_of_order_is_decided_in_this_method": true, "net_moment_μB_per_formula_unit": 0.0, "site_moments_μB": {"Fe": [2.99, -2.99], "Ru": [0.15, -0.15, 0.0]}, "list_of_orders": [{"order": "the ground state's order (spins opposed in half of the Fe–Fe pairs at 4.22 Å and half at 6.68 Å)", "energy_meV_per_magnetic_atom": -88}, {"order": "spins opposed in none of the Fe–Fe pairs at 4.22 Å and all at 6.68 Å", "energy_meV_per_magnetic_atom": -35}, {"order": "spins opposed in all of the Fe–Fe pairs at 4.22 Å and half at 6.68 Å", "energy_meV_per_magnetic_atom": -4.7}, {"order": "parallel spins", "energy_meV_per_magnetic_atom": 0}]}, "ground_state": {"method": "r²SCAN", "program": "dft", "energy_above_hull_meV_per_atom": 0}, "notes_on_the_results": {"notes": ["By their coarse meshes of k-points, the list's energies can be several meV off.", "Spins are opposed in half of the Fe–Fe pairs at 4.22 Å and in all at 5.96 Å. The spins form alternating (101) layers, 4.0 Å apart.", "This is the lowest state found from five collinear starts. The list's distances and energies, per Fe, are from rougher runs with fewer k-points, on the structure relaxed from parallel spins. With the two compared states relaxed and with the full k-points, this state lies 89 meV per Fe below parallel spins. The list leaves out the state without moments, which lies at +1614."]}}